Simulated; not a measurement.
{"formula": "FrLaNb2O7", "space_group": "P4/mmm", "property": "effective masses", "method": {"name": "r²SCAN without spin–orbit coupling or phonons, as the bare bands' conductivity masses, averaged over each edge's carriers at 300 K", "program": "The DFT code and BoltzTraP2 26.3.1"}, "notes": ["A carrier's mass is the harmonic mean over directions.", "The distance to the next band is the least at one k-point, among the states within 0.1 eV of the edge.", "Values are capped at 50 mₑ. A heavier mass is only rough, and the interpolation's noise can make it far too light.", "The remaining notes are on the crystal's structure and ground state.", "Nearly all the compounds of Fr from which the hull is built are copies of like elements' compounds, so a missing competing phase is likelier than usual.", "The gap in r²SCAN is typically 20 to 30% too narrow, by our tests."], "caution": "Some of these results are doubtful; see the notes after them.", "values": {"electron_mass_mₑ": 0.57, "electron_masses_by_direction_mₑ": {"in the ab plane": 0.38, "along c": "over 50"}, "electron_density_of_states_mass_mₑ": 1.4, "effective_density_of_conduction_states_at_300_K_per_cm3": 4e+19, "conduction_bottom_at": "Γ", "distance_to_the_next_conduction_band_eV": 0.04, "hole_mass_mₑ": 3.1, "hole_masses_by_direction_mₑ": {"in the ab plane": 2.1, "along c": "over 50"}, "hole_density_of_states_mass_mₑ": 5.9, "effective_density_of_valence_states_at_300_K_per_cm3": 3.6e+20, "valence_top_at": "M", "distance_to_the_next_valence_band_eV": 0.0}, "structure": {"cell": {"a": 3.912, "c": 11.456}, "sites": [["Fr", "1a", 0, 0, 0], ["La", "1b", 0, 0, 0.5], ["Nb", "2h", 0.5, 0.5, 0.303], ["O", "1d", 0.5, 0.5, 0.5], ["O", "2h", 0.5, 0.5, 0.1482], ["O", "4i", 0, 0.5, 0.3392]], "relaxed_in": "r²SCAN", "starting_structure": "a guess, made by putting other elements into another crystal's structure, with its cell estimated from like compounds, by learned potentials and a fit to DFT's volumes"}, "ground_state": {"method": "r²SCAN", "program": "dft", "energy_above_hull_meV_per_atom": 10, "magnetic_order": "none"}, "notes_on_the_results": {"notes": ["Electrons, whose edge lies at Γ: 0.38 mₑ in the ab plane and over 54000 along c, with a harmonic mean of 0.57. Their density-of-states mass, with all bands and valleys, is 1.37 mₑ. At the edge's own wavevector, the next band lies 0.05 eV higher. Among the states within 0.1 eV of the edge, that vertical distance falls to about 0.04 eV.", "Holes, whose edge lies at M: 2.06 mₑ in the ab plane and 85 along c, with a harmonic mean of 3.05. Their density-of-states mass, with all bands and valleys, is 5.88 mₑ. Two bands meet at the edge, to within 5 meV."], "on_the_method": {"known_error": "We have no test on bands as narrow as its holes', whose masses depend strongly on the functional, and whose real carriers often hop as small polarons, while in our tests the electrons' masses of 12 semiconductors were 8% off HSE06's."}}, "run_times": {"this_property": ["r²SCAN single point with band energies, 2 runs (11 atoms, 50 k-points): 7 s (bands at 1 k-point) and 20 s (bands at 44 k-points) on 4 vCPUs (Intel Xeon).", "r²SCAN single point with band energies, 5 runs (11 atoms, 50 k-points): from 13 s (bands at 139 k-points) to 26 s (bands at 248 k-points) on 16 vCPUs (Intel Xeon), summing to 92 s.", "BoltzTraP2, band interpolation and Boltzmann transport (11 atoms, 5 bands, 601 irreducible k-points): 18 s on 4 vCPUs (AMD EPYC).", "Together these used 28 vCPU-minutes."]}}